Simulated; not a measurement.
{"formula": "YMg5Rh", "space_group": "Cmcm", "property": "orbital make-up of the electronic states", "method": {"name": "r²SCAN, with Löwdin's projections of the states", "program": "our DFT code", "known_error": "In our tests on 61 crystals, our DFT code and VASP agreed within 0.05 eV on a centre and 1 point on a share nine times in ten, but another choice of orbitals often changes a share by 10 to 60% of itself, and typically moves a centre by 0.1 eV, or by 0.3 for an early metal's d and 0.7 for a metal's p."}, "notes": ["Our DFT code projects the states on free atoms' orbitals, made orthogonal by Löwdin's method, and our own script averages over energy, so counts and shares are approximate.", "A shell's centre is the mean energy of the middle 80% of its filled states, over all its element's atoms, and its marks are the means around their 10% and 90% points. Its count includes its share of the bonds, so a formally empty shell has one too.", "Energies are from the Fermi level, and states are counted down to −12 eV, or −17 for Y 4d. A shell may have gaps between its marks, so its centre is a mean and needn't be a level. Weight in a distant band can pull a mark far out, and the centre too.", "Densities of states are of both spins, and are converged to about 5%, except beside narrow peaks and in dips. Those at the Fermi level are averaged over about 0.1 eV, so beside a steep edge they take in its tail.", "The d shell of Y is wide enough to take in part of the neighbours' states, so its weight in the filled states and at the Fermi level can be too high."], "caution": "Some of these results are doubtful; see the notes after them.", "structure": {"cell": {"a": 4.267, "b": 10.046, "c": 14.2}, "sites": [["Y", "4c", 0, 0.1132, 0.25], ["Mg", "4a", 0, 0, 0], ["Mg", "8f", 0, 0.2953, 0.5758], ["Mg", "8f", 0, 0.4002, 0.1432], ["Rh", "4c", 0, 0.8197, 0.25]], "relaxed_in": "r²SCAN", "starting_structure": "a guess, made by putting other elements into another crystal's structure, and relaxing or resizing it with learned potentials"}, "values": {"filled_shells": {"Y 4d": {"electrons_per_atom": 2.4, "centre_eV": -1.9, "lower_mark_eV": -3.6, "upper_mark_eV": -0.3}, "Rh 4d": {"electrons_per_atom": 8.8, "centre_eV": -2.29, "lower_mark_eV": -3.1, "upper_mark_eV": -1.3}}, "states_at_the_fermi_level_per_eV_per_atom": 0.41, "mean_states_per_eV_per_atom_in_ranges_from_the_fermi_level": {"−1.5 to 0 eV": 0.48, "−0.3 to 0 eV": 0.48, "0 to 0.3 eV": 0.41, "0 to 1.5 eV": 0.49}, "shares_at_the_fermi_level_percent": {"Y 4d": 27, "Rh 4d": 12, "the rest": 62}, "states_at_the_fermi_level_per_eV_per_atom_of_its_element": {"Y 4d": 0.77, "Rh 4d": 0.33}}, "ground_state": {"method": "r²SCAN", "program": "our DFT code", "energy_above_hull_meV_per_atom": 0, "magnetic_order": "none"}, "notes_on_the_results": {"notes": ["Within 1.5 eV of the Fermi level the density of states, per eV and atom and averaged over about 0.1 eV, is highest (0.68) at the upper end of that range. Within 1.5 eV of the Fermi level it is lowest (0.40) at +0.05 eV.", "The rest of the states lies in shells that aren't named, such as most elements' outer s, or in no orbital, as between the atoms. At the Fermi level it is so large that the named shells are a poor description. Most metals' empty p shells aren't projected on, so their neighbours' counts and shares take in part of that weight."]}, "run_times": {"this_property": ["Our DFT code, r²SCAN single point with density of states (14 atoms, 243 k-points, 1,445-point k-mesh for the density of states): 36 s on 16 vCPUs (AMD EPYC)."]}}